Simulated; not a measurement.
{"film": "amorphous In–Zn oxide (In:Zn = 5:1)", "defect": "one added F", "series": "Added F atoms in amorphous In–Zn oxide (In:Zn = 5:1), from site to site", "method": "Plane-wave PAW DFT in our DFT code, at the one k-point (¼, ¼, ¼) and at the film's own fixed lattice. r²SCAN found the structures, with the middle of a smooth cutoff at 330 eV in the searches and then at 540 eV. HSE06, DD-PBE0 and HISS are single points at those structures, at 510 eV. DD-PBE0 has 1/ε∞ = 0.244 of exact exchange, by the film's calculated ε∞, and HISS is a double range-separated hybrid. An even number of electrons was relaxed without spin, and then tested for a lower magnetic state in r²SCAN, but not in the hybrids. \"HSE06, relaxed\" is no single point, but has each structure converged again in HSE06. At each charge DFT relaxed starting structures about the site. Where a first round of those gave a form of the wanted sort, with an even number of electrons, a learned potential proposed more. The lowest form of that sort was taken, which needn't be the lowest in the cell. Where hops were searched, it then settled, step by step, into any lower minimum that it reaches with its charge kept, either over less than 0.2 eV or, if that minimum is no hop away, by a way no higher than its lowest hop. The film wasn't annealed about it. Only the ion F⁻ was searched, between the film's atoms or in the place of an O that it pushes out. The first starts lay within about 3.5 Å of the chosen O, and were followed wherever they relaxed to. A hop moves the defect by over 1.5 Å, or changes which anions are bonded to each other. It keeps its charge all the way, and in r²SCAN has a barrier back of at least 0.15 eV. Ways on which the charge leaves for a band weren't aimed at, and don't count. A move of under 2.5 Å counts only if the ion both loses a metal and gains one. Changing places with an O was hardly searched. A hop may only cross the void that it's in, and leaving that can take several times as much, so the lowest doesn't show how mobile it is. A hop's barrier is r²SCAN's highest saddle over the start, with no zero-point energy or correction for images. Where it has several, those within 0.1 eV of that one were tested too, and some lower ones, as where its prefactor is large. Its rate adds the waiting time over any of them that lengthens the wait by a quarter or more in some method. An untested one may still be the slowest. A rate is along that one way, and counts no time in any minimum but the start. A hop's end may fall further. A single hop may be undone, so these aren't the activation energies of diffusion. Climbing-image nudged elastic bands (NEBs) ran towards the likeliest neighbouring minima. A saddle was sought at each hump, and any that converged was relaxed down both sides, until saddles, or NEBs with no hump, joined the two ends, or a few rounds had run. The lowest hops found are given, with each sort of end in turn. Rates are from harmonic transition-state theory with quantum modes and no thermal expansion, times Skodje and Truhlar's tunnelling factor for a parabolic barrier. A prefactor is one saddle's rate divided by exp(−barrier/kT), so it includes the zero-point energy, which the barrier leaves out. Every method's rate has r²SCAN's prefactor, in which any other mode within 15 cm⁻¹ of zero counts as 15. The modes are the whole cell's, at the lower cutoff. Structures and charges are r²SCAN's. A way that was still unjoined after a few rounds of NEBs was dropped, unless those put it under every joined hop, in which case more were run. In, Ga and Zn count as bonded to O, F or N within 2.65, 2.35 and 2.5 Å, and to Cl within 0.35 more. Two anions are bonded within 2.1 Å, or 2.3 with Cl. A metal's count of O leaves out an added O₂. Its bond to O is broken or made if it passes that length by 0.15 Å on both sides.", "film's_making": "The film is modelled by 7 cubic, periodic and stoichiometric cells of 174 atoms, with no surface and no hydrogen of their own. A learned potential cooled each from a melt, at 30 K/ps from 1,900 to 700 K, at no pressure. Most compositions were cooled more slowly, but those like this one then tend to crystallise. 1 more of this film's cells was dropped for beginning to crystallise. r²SCAN relaxed the cells to zero pressure, though a cube keeps a shear stress of about 1 GPa, and aged them: it put a vacancy (neutral, and +2) or a proton at each O, or a hydride beside each metal atom, relaxed, undid that and relaxed again, and kept any form that was over 0.04 eV lower with no O–O or metal–metal bond. A wider search can still find lower ones. A sputtered or ALD film isn't made so, and its structure may differ.", "known_errors": "At 14 sites of seven such defects in two compositions, r²SCAN's search was repeated with about twice the starts and paths. Two, of F and Cl in an O's place, found lower starts and hadn't ended. Of the others' 14 lowest barriers, eight stayed within 0.05 eV, and six fell, by 3 to 23%, so a lower hop is often missed. Converged again in cells four times as large, in r²SCAN at the lower cutoff, 13 barriers moved by 0.06 eV (root mean square; 4% of their mean), and one of them by about 20%. Another, which moves 26 atoms, didn't converge there. At the same structures, 94 r²SCAN barriers, none of them O₂'s, differed in VASP by 0.05 eV (root mean square; 4% of their mean), and the oxide ion's by 9%. Against the RPA at the same structures, 131 barriers of F, Cl, N₂ and the oxide ion differed by 8% in r²SCAN, 4% in HSE06, 5% in DD-PBE0 and 14% in HISS (root mean squares, over their mean of 1.3 eV). These defects' prefactors weren't tested, and nor was the harmonic approximation.", "lab_check": "We know of no measured barrier or rate that is surely this defect's, so these values are unchecked.", "cell": {"atoms": "In60 Zn12 O102", "side_Å": 13.31, "film's_density_g/cm³": 6.63}, "site": "cell 2, site 88, an O that was chosen at random, apart from its cell's others", "charges": [{"charge": "−1", "start": {"it_is": "a fluoride ion", "its_anions": [{"atom": "F", "its_metals_(and_how_many_O_each_has)": "In at 2.29 Å (5 O), Zn at 2.30 Å (4 O), In at 2.35 Å (5 O), In at 2.65 Å (5 O)", "Bader_charge_e": -0.82}]}, "search": "21 relaxations at neighbouring places, 22 NEBs and 26 saddles, some of which may be the same", "hops": [{"hop": "F moves to another place", "its_move_Å": 2.8, "its_metals": {"kept": "In", "lost": "In2Zn", "gained": "In2"}, "saddles_on_the_way": 1, "film's_change": {"furthest_move": "F by 2.80 Å", "move_over_0.5_Å": "1 F, 3 O, 1 Zn and 1 In", "bonds_broken": "1 In–O and 1 Zn–O", "bonds_made": "2 In–O and 1 Zn–O"}, "saddle": {"its_unstable_mode_moves_most": "F", "its_anions": [{"atom": "F", "its_metals_(and_how_many_O_each_has)": "In at 2.17 Å (5 O), In at 2.18 Å (5 O), In at 2.58 Å (5 O)", "Bader_charge_e": -0.8}], "atoms_within_3.5_Å_of_the_moving_F_xyz": "F 0.00 0.00 0.00; In 2.00 -0.20 -0.82; In 0.15 2.15 -0.34; O -2.06 -1.05 0.87; In -1.75 0.74 1.75; O 2.08 1.54 0.39; O 0.72 1.27 -2.22; O 1.20 -2.11 -1.49; O -0.12 1.99 2.19; O -1.94 2.30 0.14; Zn -3.17 -1.21 -0.64", "imaginary_wavenumber_cm⁻¹": 45}, "end": {"it_is": "a fluoride ion", "its_anions": [{"atom": "F", "its_metals_(and_how_many_O_each_has)": "In at 2.16 Å (5 O), In at 2.28 Å (5 O), In at 2.41 Å (5 O)", "Bader_charge_e": -0.8}]}, "end_over_the_start_eV": {"r²SCAN": 0.92, "HSE06": 0.9, "DD-PBE0": 0.9, "HISS": 0.95, "HSE06, relaxed": 0.9}, "barrier_eV": {"r²SCAN": 1.19, "HSE06": 1.17, "DD-PBE0": 1.17, "HISS": 1.24, "HSE06, relaxed": 1.13}, "barrier's_range_across_methods": {"eV": 0.11, "percent_of_their_mean": 9}, "zero-point_change_eV": 0.01, "rates": {"100 °C": {"prefactor_THz": 2.0, "log10_of_the_rate_per_second": {"r²SCAN": -3.7, "HSE06": -3.5, "DD-PBE0": -3.5, "HISS": -4.4, "HSE06, relaxed": -2.9}, "range_in_decades": 1.5}, "250 °C": {"prefactor_THz": 2.1, "log10_of_the_rate_per_second": {"r²SCAN": 0.9, "HSE06": 1.1, "DD-PBE0": 1.0, "HISS": 0.4, "HSE06, relaxed": 1.5}, "range_in_decades": 1.1}, "400 °C": {"prefactor_THz": 2.2, "log10_of_the_rate_per_second": {"r²SCAN": 3.5, "HSE06": 3.6, "DD-PBE0": 3.6, "HISS": 3.1, "HSE06, relaxed": 3.9}, "range_in_decades": 0.8}}}, {"hop": "F moves to another place", "its_move_Å": 2.46, "its_metals": {"kept": "In", "lost": "In2Zn", "gained": "In2"}, "saddles_on_the_way": 1, "film's_change": {"furthest_move": "F by 2.46 Å", "move_over_0.5_Å": "1 F, 4 O and 2 In", "bonds_broken": "7 In–O", "bonds_made": "6 In–O"}, "saddle": {"its_unstable_mode_moves_most": "F", "its_anions": [{"atom": "F", "its_metals_(and_how_many_O_each_has)": "In at 2.11 Å (5 O), In at 2.23 Å (4 O), In at 2.55 Å (5 O)", "Bader_charge_e": -0.81}], "atoms_within_3.5_Å_of_the_moving_F_xyz": "F 0.00 0.00 0.00; In 1.47 0.75 -1.32; In -1.34 1.77 0.22; O -2.24 -0.16 0.82; In -2.00 -1.33 -0.87; O 0.59 2.51 0.09; Zn -0.99 -1.13 2.11; O 1.61 -1.41 -1.48; O -0.64 -2.54 0.37; O -0.15 1.54 -2.46; In 1.42 -2.62 0.23; O 2.88 0.82 0.43; O 0.62 -0.99 3.15; In 2.07 2.23 1.65", "imaginary_wavenumber_cm⁻¹": 85}, "end": {"it_is": "a fluoride ion", "its_anions": [{"atom": "F", "its_metals_(and_how_many_O_each_has)": "In at 2.13 Å (5 O), In at 2.14 Å (5 O), In at 2.23 Å (4 O)", "Bader_charge_e": -0.8}]}, "end_over_the_start_eV": {"r²SCAN": 1.2, "HSE06": 1.09, "DD-PBE0": 1.1, "HISS": 1.01, "HSE06, relaxed": 1.08}, "barrier_eV": {"r²SCAN": 1.35, "HSE06": 1.28, "DD-PBE0": 1.28, "HISS": 1.26, "HSE06, relaxed": 1.24}, "barrier's_range_across_methods": {"eV": 0.11, "percent_of_their_mean": 9}, "zero-point_change_eV": 0.0, "rates": {"100 °C": {"prefactor_THz": 16.0, "log10_of_the_rate_per_second": {"r²SCAN": -5.0, "HSE06": -4.0, "DD-PBE0": -4.1, "HISS": -3.8, "HSE06, relaxed": -3.5}, "range_in_decades": 1.5}, "250 °C": {"prefactor_THz": 19.0, "log10_of_the_rate_per_second": {"r²SCAN": 0.3, "HSE06": 1.0, "DD-PBE0": 0.9, "HISS": 1.1, "HSE06, relaxed": 1.4}, "range_in_decades": 1.1}, "400 °C": {"prefactor_THz": 20.0, "log10_of_the_rate_per_second": {"r²SCAN": 3.2, "HSE06": 3.8, "DD-PBE0": 3.7, "HISS": 3.9, "HSE06, relaxed": 4.1}, "range_in_decades": 0.8}}}], "barriers_of_the_other_hops_that_were_found,_in_r²SCAN_at_the_lower_cutoff_eV": [1.46, 2.14, 2.14, 2.31]}], "note_on_the_runs": "A run of rough relaxations has up to four, with the time of all and the steps of the longest.", "run_times": ["rough r²SCAN relaxations of a search, in our DFT code, 6 runs (175 atoms): 189 to 1,508 s each on 4 vCPUs (AMD EPYC, AMD EPYC 9755, Intel Xeon).", "rough r²SCAN bands, with their saddles and descents, in our DFT code, 22 runs (175 atoms): 768 to 9,109 s each on 4 vCPUs (AMD EPYC, AMD EPYC 9755, Intel Xeon).", "r²SCAN saddle search and single point, in our DFT code, 2 runs (175 atoms): 341 to 463 s each on 8 vCPUs (AMD EPYC 9755).", "single points in HSE06, DD-PBE0, HISS, with the search for lower states, in our DFT code, 4 runs (175 atoms): 40 to 63 s each on one H100.", "HSE06 saddle search and single point, in our DFT code, 2 runs (175 atoms): 37 to 65 s each on one H100.", "r²SCAN relaxation and single point, in our DFT code, 2 runs (175 atoms): 189 to 190 s each on 8 vCPUs (AMD EPYC).", "HSE06 relaxation and single point, in our DFT code, 2 runs (175 atoms): 23 s each on one H100.", "the whole cell's rough r²SCAN force constants, by finite differences, in our DFT code, 3 runs (175 atoms): 212 to 232 s each on one H100."]}